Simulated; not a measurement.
{"formula": "Hf3VMn8", "space_group": "Cm", "property": "plasma frequency and Fermi velocity", "method": {"name": "r²SCAN", "program": "The DFT code and BoltzTraP2 26.3.1", "known_error": "In our tests on 28 metals, its plasma frequencies missed the measured ones by 13% in the median and were mostly too high, most of all in the magnets Fe and FeSn, at 1.7 and 2.6 times the measured."}, "notes": ["BoltzTraP2 interpolated the bands from 775 irreducible k-points. The sums over the Fermi surface are at 300 K, without spin–orbit coupling. The plasma frequency is Drude's, unscreened. All electrons are taken to have one mean free path λ, which isn't calculated. Correlations that make electrons heavier are left out.", "These are the figures of the magnetic order that is given, and can change much with that order.", "The remaining notes are on the crystal's structure and ground state.", "A non-collinear magnetic order, of which none was calculated, may be lower.", "r²SCAN can give a metal moments that are too large, or that the real one lacks, and can choose the wrong order.", "r²SCAN's large moments on Mn made several metals' volumes over 5% too large in our tests."], "values": {"plasma_frequency_eV": 1.95, "rms_fermi_velocity_1e5_m_per_s": 1.92, "resistivity_times_mean_free_path_1e-16_ohm_m2": 26.6, "lowest_plasma_frequency_eV": 1.62, "highest_plasma_frequency_eV": 2.23, "resistivity_times_mean_free_path_along_best_axis_1e-16_ohm_m2": 20.7, "resistivity_times_mean_free_path_along_worst_axis_1e-16_ohm_m2": 35.9, "spin_polarisation_of_current_percent": 20}, "structure": {"cell": {"a": 8.637, "b": 5.151, "c": 8.784, "beta": 108.9}, "sites": [["Hf", "2a", 0, 0, 0], ["Hf", "2a", 0.1472, 0, 0.3738], ["Hf", "2a", 0.5255, 0, 0.5098], ["V", "2a", 0.6236, 0, 0.8784], ["Mn", "2a", 0.0764, 0, 0.6921], ["Mn", "2a", 0.3088, 0, 0.9447], ["Mn", "2a", 0.5769, 0, 0.1883], ["Mn", "2a", 0.8322, 0, 0.4391], ["Mn", "4b", 0.3255, 0.2503, 0.1907], ["Mn", "4b", 0.3287, 0.249, 0.6926]], "relaxed_in": "r²SCAN", "starting_structure": "a guess, made by putting other elements into a structure that a learned potential had relaxed, and scaling its cell"}, "ground_state": {"method": "r²SCAN", "program": "dft", "energy_above_hull_meV_per_atom": 84, "magnetic_order": "ferrimagnetic"}, "notes_on_the_results": {"notes": ["The plasma frequency is 2.23 eV at 3° from a, 1.94 along b and 1.62 at 3° from the normal to the ab plane, with a root mean square of 1.95.", "The resistivity times λ is 20.7 × 10⁻¹⁶ Ω m² at 4° from a, 27.4 along b and 35.9 at 4° from the normal to the ab plane, with a harmonic mean of 26.6.", "The mean plasma frequency is 1.51 eV for the majority spin and 1.23 eV for the minority spin, which add in squares. In these sums the two spins have 0.38 and 0.22 states per eV and atom, with root-mean-square velocities of 1.87 and 2.01 × 10⁵ m/s. With one relaxation time, the current's spin polarisation is 20%, in favour of the majority spin.", "The remaining notes are on the crystal's structure and ground state.", "The crystal's relaxation began in space group R3m with 12 atoms in the primitive cell, and didn't keep that symmetry."]}, "run_times": {"this_property": ["r²SCAN single point with band energies, 6 runs (12 atoms, 500 k-points, spin-polarised): from 81 s (bands at 115 k-points) to 7.9 min (bands at 388 k-points) on 16 vCPUs (Intel Xeon), summing to 24 min.", "BoltzTraP2, band interpolation and Boltzmann transport, 3 runs (12 atoms, 16 bands): from 5 s (322 irreducible k-points) to 7 s (775 irreducible k-points) on 4 vCPUs, summing to 18 s.", "Together these used 6.4 vCPU-hours."]}}